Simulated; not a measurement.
{"material": "P4₂/mnm SnO₂(100) on Pna2₁ MgSiN₂(100)", "family": "junctions of semiconductors and insulators", "design": {"substrate": "MgSiN2", "film": "SnO2", "fit": 1}, "method": "One abrupt interface between two stoichiometric slabs in vacuum, at 0 K, with the film strained to the substrate. Indices are on the axes of each space group's standard setting. Each crystal was relaxed beforehand in r²SCAN+rVV10 in VASP. The learned potential PET-MAD ranked its faces and endings, and with D3 chose the arrangement, and but for magnetic metals and some other magnets set the film's thinning and inner displacements and each slab's far face, which DFT holds as they are. r²SCAN+rVV10 in our DFT code (PAW, 480 eV, dipole correction) relaxed up to 6 Å on each side of the interface, and the same atoms of each slab alone, for up to three pairs of endings. The values are those of the pair with the highest work of separation less the cost of its two cuts, which is the potential's less what the bare slabs gain in DFT. Band edges are those of the unstrained bulk crystals in HSE06, plus any spin–orbit shift from r²SCAN in VASP, lined up by the atoms' potentials in each slab's middle, and followed to the interface along any field there.", "check_against_measurements": {"summary": "The valence offsets were compared with published measurements on 103 pairs, whatever face was measured, and the conduction offsets on 40, many of them derived from measured gaps. They were 0.91 and 0.93 eV off (root mean square). Half of the valence offsets were within 0.38 eV, but 19 missed by over 1 eV, and the worst by 3.9 eV. Sorted afterwards, those with a face that is said to be made neutral by a partly filled plane, or with a warning of a field, did no better than predicting no change, and those with a gap of over 6 eV were about 1.2 eV off. The work and the dipole are unchecked. About a fifth of the library was added after this comparison: most of its magnets, ordered alloys and semimetals, every crystal of over 24 atoms, and those with Pr, Nd or a noble gas.", "properties": {"valence offset": {"bar": "missed, with a mean error in a change of 0.92 eV, against a bar of 0.35 and 1.76 for predicting no change", "least_change_taken_as_resolved": "0.95 eV"}, "conduction offset": {"bar": "missed, with a mean error in a change of 0.70 eV, against a bar of 0.35 and 1.42 for predicting no change", "least_change_taken_as_resolved": "0.95 eV"}}}, "warnings": ["Nothing tests how far the two crystals would react in time, or whether this interface could be grown. Other faces, endings or oxygen contents can give very different values."], "caution": "Some of these results are doubtful; see the notes after them.", "substrate": {"formula": "MgSiN2", "space_group": "Pna2_1", "lattice_lengths_A": [5.261, 6.445, 4.974], "face": "(100)", "cells_in_the_ending": 1, "outer_planes_before_relaxing": "MgSiN, N at 0.3 Å, MgSiN at 0.9 Å, N at 1.1 Å", "on_the_relaxed_bare_face": "each element's outermost atom lies at a depth of 0.0 Å for N, 0.0 Å for Mg and 0.6 Å for Si", "hse06_gap_eV": 5.59, "r2scan_rvv10_gap_without_spin_orbit_coupling_eV": 4.77, "spin_orbit_coupling_included": false, "bare_ionisation_energy_eV": 6.36, "bare_electron_affinity_eV": 0.78}, "film": {"formula": "SnO2", "space_group": "P4_2/mnm", "lattice_lengths_A": [4.752, 4.752, 3.205], "face": "(100)", "cells_in_the_ending": 1, "outer_planes_before_relaxing": "O, Sn at 0.9 Å, O at 1.8 Å, O at 2.4 Å", "on_the_relaxed_bare_face": "each element's outermost atom lies at a depth of 0.0 Å for O and 1.0 Å for Sn", "note": "The lattice lengths are the unstrained crystal's, and the bare levels the strained film's.", "hse06_gap_eV": 2.85, "r2scan_rvv10_gap_without_spin_orbit_coupling_eV": 1.75, "spin_orbit_coupling_included": true, "bare_ionisation_energy_eV": 9.37, "bare_electron_affinity_eV": 6.52}, "fit": "2 cells of SnO₂(100) on 1 of MgSiN₂(100), with [010] along [001], in 32.1 Å² and 104 atoms; the film is strained by +4.7% and +0.6% in the plane and −3.4% along its normal", "values": {"valence_offset_eV": -1.03, "conduction_offset_eV": -3.77, "work_of_separation_J_per_m2": 2.41, "shortest_distance_across_A": 1.68, "interface_dipole_eV": 1.98, "alignment": "staggered (type II), with the lower conduction edge in SnO₂ and the higher valence edge in MgSiN₂"}, "standard_errors": {}, "definitions": {"valence_offset_eV": "The film's valence edge less the substrate's.", "conduction_offset_eV": "The film's conduction edge less the substrate's.", "work_of_separation_J_per_m2": "The energy to part the interface into two relaxed slabs, with the film still strained.", "shortest_distance_across_A": "The shortest distance between an atom of the substrate and one of the film.", "interface_dipole_eV": "How far joining raises the film's levels against the substrate's, from where a common vacuum level puts them."}, "search": ["the learned potential PET-MAD, with D3's dispersion, relaxed 32 placings, and has a work of separation of 2.38 J/m² for this one", "MgSiN₂ ends, before relaxing and in one cell of its face, in MgSiN, N at 0.3 Å, MgSiN at 0.9 Å, N at 1.1 Å", "SnO₂ ends, before relaxing and in one cell of its face, in O, Sn at 0.9 Å, O at 1.8 Å, O at 2.4 Å"], "other_endings": [], "bonding": "shortest distance across 1.68 Å (O–Si, the film's atom first); contacts within 1.17 times their covalent radii and 0.7 Å of both atoms' shortest: O–Si 3.1 per nm² at 1.68 Å, O–Mg 3.1 per nm² at 2.06 Å, Sn–N 6.2 per nm² at 2.16–2.31 Å", "structure": {"cell_A": [[4.974, 0.0, 0.0], [0.0, 6.445, 0.0], [0.0, 0.0, 50.4]], "symbols": "N Mg Si N N Si Mg N N Mg Si N N Si Mg N N Mg Si N N Si Mg N N Mg Si N N Si Mg N N Mg Si N N Si Mg N N Mg Si N N Si Mg N N Mg Si N N Si Mg N O Sn O O Sn O O Sn O O Sn O O Sn O O Sn O O Sn O O Sn O O Sn O O Sn O O Sn O O Sn O O Sn O O Sn O O Sn O O Sn O", "substrate_atoms": 56, "positions_from_the_learned_potential_A": [[0.39, 5.49, 7.18], [2.4, 5.61, 7.22], [2.31, 2.47, 7.74], [0.69, 2.6, 7.52], [3.2, 3.86, 7.97], [4.96, 4.11, 8.03], [4.97, 0.76, 8.07], [2.89, 0.97, 8.27], [0.36, 4.2, 9.8], [2.49, 4.06, 9.97], [2.41, 0.79, 10.0], [0.7, 0.61, 10.09], [3.19, 5.84, 10.62], [4.92, 5.63, 10.71], [4.97, 2.42, 10.77], [2.87, 2.22, 10.91], [0.38, 5.44, 12.4], [2.48, 5.65, 12.53], [2.42, 2.41, 12.61], [0.69, 2.61, 12.72], [3.18, 3.84, 13.23], [4.91, 4.03, 13.35], [4.97, 0.79, 13.42], [2.87, 1.0, 13.55], [0.38, 4.22, 15.03], [2.48, 4.01, 15.16], [2.42, 0.81, 15.24], [0.69, 0.62, 15.35], [3.18, 5.83, 15.86], [4.91, 5.64, 15.98], [4.97, 2.43, 16.05], [2.87, 2.22, 16.18], [0.38, 5.44, 17.66], [2.48, 5.65, 17.8], [2.42, 2.41, 17.87], [0.69, 2.61, 17.98], [3.18, 3.84, 18.49], [4.91, 4.03, 18.61], [4.97, 0.79, 18.68], [2.87, 1.0, 18.81], [0.38, 4.23, 20.27], [2.48, 3.98, 20.43], [2.43, 0.79, 20.52], [0.7, 0.63, 20.58], [3.16, 5.79, 21.11], [4.89, 5.66, 21.21], [0.03, 2.43, 21.29], [2.92, 2.19, 21.5], [0.33, 5.5, 22.86], [2.48, 5.52, 23.1], [2.48, 2.3, 23.22], [0.78, 2.69, 23.16], [3.28, 3.7, 24.03], [0.04, 4.09, 23.84], [0.04, 0.93, 24.06], [2.92, 0.81, 24.09], [4.09, 3.51, 43.22], [4.66, 5.12, 42.19], [0.79, 3.51, 41.32], [3.18, 5.12, 40.78], [2.23, 3.51, 39.87], [1.31, 5.12, 38.95], [3.8, 3.51, 38.51], [4.72, 5.12, 37.58], [0.66, 3.52, 36.65], [3.15, 5.13, 36.22], [2.23, 3.51, 35.28], [1.31, 5.12, 34.35], [3.8, 3.51, 33.92], [4.72, 5.12, 32.99], [0.66, 3.52, 32.06], [3.15, 5.13, 31.63], [2.23, 3.51, 30.69], [1.29, 5.13, 29.81], [3.74, 3.51, 29.26], [4.71, 5.11, 28.44], [0.78, 3.56, 27.62], [3.19, 5.17, 26.78], [2.15, 3.51, 26.08], [0.81, 4.74, 25.18], [4.09, 0.29, 43.22], [4.66, 1.9, 42.19], [0.79, 0.29, 41.32], [3.18, 1.9, 40.78], [2.23, 0.29, 39.87], [1.31, 1.9, 38.95], [3.8, 0.29, 38.51], [4.72, 1.9, 37.58], [0.66, 0.29, 36.65], [3.15, 1.9, 36.22], [2.23, 0.29, 35.28], [1.31, 1.9, 34.35], [3.8, 0.28, 33.92], [4.72, 1.9, 32.99], [0.66, 0.29, 32.06], [3.15, 1.9, 31.63], [2.23, 0.29, 30.69], [1.3, 1.89, 29.77], [3.73, 0.3, 29.23], [4.79, 1.9, 28.36], [0.73, 0.2, 27.53], [3.29, 1.99, 26.93], [2.27, 0.42, 26.13], [0.94, 1.84, 25.64]], "relaxed_positions_A": [[0.39, 5.49, 7.18], [2.4, 5.61, 7.22], [2.31, 2.47, 7.74], [0.69, 2.6, 7.52], [3.2, 3.86, 7.97], [4.96, 4.11, 8.03], [4.97, 0.76, 8.07], [2.89, 0.97, 8.27], [0.36, 4.2, 9.8], [2.49, 4.06, 9.97], [2.41, 0.79, 10.0], [0.7, 0.61, 10.09], [3.19, 5.84, 10.62], [4.92, 5.63, 10.71], [4.97, 2.42, 10.77], [2.87, 2.22, 10.91], [0.38, 5.44, 12.4], [2.48, 5.65, 12.53], [2.42, 2.41, 12.61], [0.69, 2.61, 12.72], [3.18, 3.84, 13.23], [4.91, 4.03, 13.35], [4.97, 0.79, 13.42], [2.87, 1.0, 13.55], [0.38, 4.22, 15.03], [2.48, 4.01, 15.16], [2.42, 0.81, 15.24], [0.69, 0.62, 15.35], [3.18, 5.83, 15.86], [4.91, 5.64, 15.98], [4.97, 2.43, 16.05], [2.87, 2.22, 16.18], [0.38, 5.44, 17.66], [2.48, 5.65, 17.8], [2.42, 2.41, 17.87], [0.69, 2.61, 17.98], [3.18, 3.84, 18.49], [4.91, 4.03, 18.61], [4.97, 0.79, 18.68], [2.87, 1.0, 18.81], [0.38, 4.23, 20.28], [2.48, 3.98, 20.42], [2.42, 0.8, 20.51], [0.69, 0.63, 20.59], [3.16, 5.8, 21.12], [4.89, 5.65, 21.21], [0.02, 2.43, 21.3], [2.92, 2.19, 21.5], [0.33, 5.49, 22.87], [2.48, 5.52, 23.09], [2.47, 2.31, 23.21], [0.77, 2.69, 23.19], [3.27, 3.69, 24.05], [0.03, 4.1, 23.86], [0.02, 0.92, 24.06], [2.9, 0.8, 24.09], [4.08, 3.49, 43.21], [4.66, 5.1, 42.17], [0.79, 3.49, 41.3], [3.18, 5.1, 40.77], [2.23, 3.49, 39.85], [1.3, 5.1, 38.93], [3.8, 3.49, 38.49], [4.72, 5.1, 37.56], [0.66, 3.49, 36.63], [3.15, 5.11, 36.2], [2.23, 3.49, 35.27], [1.31, 5.1, 34.33], [3.8, 3.49, 33.9], [4.72, 5.1, 32.97], [0.66, 3.49, 32.04], [3.15, 5.11, 31.61], [2.23, 3.49, 30.68], [1.27, 5.11, 29.82], [3.74, 3.48, 29.26], [4.7, 5.09, 28.42], [0.79, 3.54, 27.64], [3.18, 5.15, 26.8], [2.15, 3.49, 26.07], [0.8, 4.74, 25.2], [4.08, 0.27, 43.21], [4.66, 1.88, 42.17], [0.79, 0.27, 41.3], [3.18, 1.88, 40.77], [2.23, 0.27, 39.85], [1.3, 1.88, 38.93], [3.8, 0.27, 38.49], [4.72, 1.88, 37.56], [0.66, 0.27, 36.63], [3.15, 1.88, 36.2], [2.23, 0.27, 35.27], [1.31, 1.87, 34.33], [3.8, 0.26, 33.9], [4.72, 1.88, 32.97], [0.66, 0.27, 32.04], [3.15, 1.88, 31.61], [2.23, 0.27, 30.68], [1.29, 1.87, 29.77], [3.74, 0.28, 29.23], [4.79, 1.88, 28.34], [0.74, 0.17, 27.55], [3.27, 1.96, 26.94], [2.25, 0.39, 26.11], [0.92, 1.83, 25.67]], "largest_force_eV_per_A": 0.065}, "notes_on_the_results": {"warnings": ["The crystals have begun to react or mix, and the values include that. These atoms have lost at least half of their shortest bonds to their own crystal, and are bonded to the other: 1 O of SnO₂ (from Sn to Si)."]}, "run_times": ["structure search with the learned potential PET-MAD and D3 (104 atoms): 204 s on 16 vCPUs (AMD EPYC).", "r²SCAN+rVV10 potentials and edges of a bulk crystal in our DFT code, 2 runs (6 to 16 atoms): 6 s each on 16 vCPUs (AMD EPYC, Intel Xeon).", "HSE06 band edges of a bulk crystal in our DFT code, 2 runs (6 to 16 atoms): 5 to 16 s each on 16 vCPUs (AMD EPYC).", "r²SCAN+rVV10 relaxation of a slab in our DFT code, 3 runs (48 to 104 atoms): 48 to 543 s each on 16 vCPUs (AMD EPYC, Intel Xeon).", "r²SCAN+rVV10 single point of a slab in our DFT code, 3 runs (48 to 104 atoms): 21 to 83 s each on 16 vCPUs (AMD EPYC, Intel Xeon)."]}